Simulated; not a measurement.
{"material": "P2₁/c Ag₂SiS₃(001) on F-43m CdTe(100)", "family": "junctions of semiconductors and insulators", "design": {"substrate": "CdTe", "film": "Ag2SiS3", "fit": 1}, "method": "One abrupt interface between two stoichiometric slabs in vacuum, at 0 K, with the film strained to the substrate. Indices are on the axes of each space group's standard setting. Each crystal was relaxed beforehand in r²SCAN+rVV10 in VASP. The learned potential PET-MAD ranked its faces and endings, and with D3 chose the arrangement, and but for magnetic metals and some other magnets set the film's thinning and inner displacements and each slab's far face, which DFT holds as they are. r²SCAN+rVV10 in our DFT code (PAW, 480 eV, dipole correction) relaxed up to 6 Å on each side of the interface, and the same atoms of each slab alone, for up to three pairs of endings. The values are those of the pair with the highest work of separation less the cost of its two cuts, which is the potential's less what the bare slabs gain in DFT. Band edges are those of the unstrained bulk crystals in HSE06, plus any spin–orbit shift from r²SCAN in VASP, lined up by the atoms' potentials in each slab's middle, and followed to the interface along any field there.", "check_against_measurements": {"summary": "The valence offsets were compared with published measurements on 103 pairs, whatever face was measured, and the conduction offsets on 40, many of them derived from measured gaps. They were 0.91 and 0.93 eV off (root mean square). Half of the valence offsets were within 0.38 eV, but 19 missed by over 1 eV, and the worst by 3.9 eV. Sorted afterwards, those with a face that is said to be made neutral by a partly filled plane, or with a warning of a field, did no better than predicting no change, and those with a gap of over 6 eV were about 1.2 eV off. The work and the dipole are unchecked. About a fifth of the library was added after this comparison: most of its magnets, ordered alloys and semimetals, every crystal of over 24 atoms, and those with Pr, Nd or a noble gas.", "properties": {"valence offset": {"bar": "missed, with a mean error in a change of 0.92 eV, against a bar of 0.35 and 1.76 for predicting no change", "least_change_taken_as_resolved": "0.95 eV"}, "conduction offset": {"bar": "missed, with a mean error in a change of 0.70 eV, against a bar of 0.35 and 1.42 for predicting no change", "least_change_taken_as_resolved": "0.95 eV"}}}, "known_limit": "Our DFT code often warns that a k-mesh, which is shifted off Γ, lacks the crystal's symmetry. For 107 bulk crystals with that warning, the HSE06 gaps were within 0.1 eV of VASP's. Its effect on the slabs is untested.", "warnings": ["Nothing tests how far the two crystals would react in time, or whether this interface could be grown. Other faces, endings or oxygen contents can give very different values."], "caution": "Some of these results are doubtful; see the notes after them.", "substrate": {"formula": "CdTe", "space_group": "F-43m", "lattice_lengths_A": [6.527, 6.527, 6.527], "face": "(100)", "cells_in_the_ending": 2, "outer_planes_before_relaxing": "Cd, Te₂ at 1.6 Å", "on_the_relaxed_bare_face": "each element's outermost atom lies at a depth of 0.0 Å for Cd and 0.0 Å for Te", "hse06_gap_eV": 1.29, "r2scan_rvv10_gap_without_spin_orbit_coupling_eV": 1.17, "spin_orbit_coupling_included": true, "bare_ionisation_energy_eV": 5.31, "bare_electron_affinity_eV": 4.01}, "film": {"formula": "Ag2SiS3", "space_group": "P2_1/c", "lattice_lengths_A": [6.587, 6.612, 13.043], "face": "(001)", "cells_in_the_ending": 1, "outer_planes_before_relaxing": "Ag, S₂ at 1.2 Å, Ag at 1.7 Å, Si₂S at 2.8 Å (the cut goes through a plane of Ag₂, and leaves it partly filled, with Ag)", "on_the_relaxed_bare_face": "each element's outermost atom lies at a depth of 0.0 Å for Ag, 0.1 Å for S and 2.0 Å for Si", "note": "The lattice lengths are the unstrained crystal's, and the bare levels the strained film's.", "hse06_gap_eV": 2.51, "r2scan_rvv10_gap_without_spin_orbit_coupling_eV": 1.82, "spin_orbit_coupling_included": true, "bare_ionisation_energy_eV": 6.1, "bare_electron_affinity_eV": 3.59}, "fit": "1 cell of Ag₂SiS₃(001) on 2 of CdTe(100), with [010] along [001], in 42.6 Å² and 76 atoms; the film is strained by −0.9% and −1.3% in the plane and +1.6% along its normal", "values": {"valence_offset_eV": -0.99, "conduction_offset_eV": 0.22, "work_of_separation_J_per_m2": 0.77, "shortest_distance_across_A": 2.67, "interface_dipole_eV": -0.2, "alignment": "straddling (type I), with the lower conduction edge in CdTe and the higher valence edge in CdTe"}, "standard_errors": {}, "definitions": {"valence_offset_eV": "The film's valence edge less the substrate's.", "conduction_offset_eV": "The film's conduction edge less the substrate's.", "work_of_separation_J_per_m2": "The energy to part the interface into two relaxed slabs, with the film still strained.", "shortest_distance_across_A": "The shortest distance between an atom of the substrate and one of the film.", "interface_dipole_eV": "How far joining raises the film's levels against the substrate's, from where a common vacuum level puts them."}, "search": ["the learned potential PET-MAD, with D3's dispersion, relaxed 64 placings of 4 pairs of endings, and has a work of separation of 0.75 J/m² for this one", "CdTe(100) is made neutral by a partly filled outer plane, and ends, before relaxing and in 2 cells of its face, in Cd, Te₂ at 1.6 Å", "Ag₂SiS₃ ends, before relaxing and in one cell of its face, in Ag, S₂ at 1.2 Å, Ag at 1.7 Å, Si₂S at 2.8 Å (the cut goes through a plane of Ag₂, and leaves it partly filled, with Ag)"], "other_endings": ["in the same DFT with Ag₂SiS₃ ending in Ag, S₂ at 1.1 Å, Ag at 1.6 Å, Si₂S at 2.8 Å (the cut goes through a plane of Ag₂, and leaves it partly filled, with Ag), which ranks 0.00 J/m² behind: valence offset −1.00 eV, conduction offset +0.22 eV, dipole −0.20 eV and work of separation 0.78 J/m², with a bare ionisation energy of 6.10 eV for Ag₂SiS₃ and S–Cd nearest across (its joined cell's furthest atom, of Cd, moved 0.31 Å; less sure, for a rearranged bare slab)", "in the same DFT with CdTe ending in Te, Cd₂ at 1.6 Å and Ag₂SiS₃ ending in Ag, S₂ at 1.1 Å, Ag at 1.6 Å, Si₂S at 2.8 Å (the cut goes through a plane of Ag₂, and leaves it partly filled, with Ag), which ranks 0.72 J/m² behind: valence offset +0.64 eV, conduction offset +1.86 eV, dipole +0.50 eV and work of separation 0.30 J/m², with a bare ionisation energy of 6.25 eV for CdTe, a bare ionisation energy of 6.10 eV for Ag₂SiS₃ and Ag–Te nearest across (its joined cell's furthest atom, of Cd, moved 0.61 Å; less sure, for charge in r²SCAN's own bands)", "another pair of endings ties with the first, in this ranking or in the potential's alone, so its values could have come first"], "bonding": "shortest distance across 2.67 Å (S–Cd, the film's atom first); contacts within 1.17 times their covalent radii and 0.7 Å of both atoms' shortest: S–Cd 4.7 per nm² at 2.67–2.68 Å, Ag–Te 7.0 per nm² at 2.73–3.30 Å, Ag–Cd 2.3 per nm² at 3.19 Å", "structure": {"cell_A": [[4.615, 4.615, 0.0], [-4.615, 4.615, 0.0], [0.0, 0.0, 57.6]], "symbols": "Cd Te Te Cd Cd Te Te Cd Cd Te Te Cd Cd Te Te Cd Cd Te Te Cd Cd Te Te Cd Cd Te Te Cd Ag S S Ag S Si Si S Ag S S Ag Ag S S Ag S Si Si S Ag S S Ag Ag S S Ag S Si Si S Ag S S Ag Ag S S Ag S Si Si S Ag S S Ag", "substrate_atoms": 28, "positions_from_the_learned_potential_A": [[-2.31, 6.92, 6.9], [-0.32, 2.31, 6.94], [0.32, 6.92, 6.93], [0.0, 0.0, 8.61], [0.0, 4.62, 8.62], [2.31, 4.6, 10.26], [-2.31, 4.63, 10.26], [-2.31, 6.92, 11.89], [-2.31, 2.31, 11.89], [0.0, 2.31, 13.52], [-0.0, 6.92, 13.52], [-4.62, 4.62, 15.15], [0.0, 4.62, 15.15], [2.31, 4.62, 16.78], [-2.31, 4.62, 16.78], [-2.31, 6.92, 18.42], [-2.31, 2.31, 18.42], [-0.0, 2.31, 20.05], [-0.0, 6.92, 20.05], [-4.62, 4.62, 21.68], [0.0, 4.62, 21.68], [2.31, 4.62, 23.29], [-2.31, 4.62, 23.3], [-2.27, 6.93, 24.93], [-2.29, 2.31, 24.93], [0.02, 2.21, 26.5], [0.02, 6.97, 26.56], [-0.07, 4.54, 27.91], [0.77, 3.97, 50.7], [0.82, 6.35, 50.6], [0.52, 1.58, 50.45], [-1.65, 2.62, 49.68], [3.04, 3.45, 48.9], [-0.15, 6.45, 48.74], [1.6, 1.83, 48.67], [-1.58, 4.85, 48.39], [3.07, 5.36, 47.29], [0.98, 6.7, 46.99], [0.51, 2.1, 46.9], [-3.77, 4.34, 45.76], [0.79, 4.4, 45.73], [3.15, 4.06, 44.59], [-1.48, 4.53, 44.55], [1.82, 1.99, 44.07], [1.27, 6.59, 43.12], [2.88, 5.16, 42.83], [-1.76, 3.42, 42.8], [-0.14, 1.99, 42.52], [-0.7, 6.58, 41.56], [2.6, 4.05, 41.08], [-2.03, 4.52, 41.04], [0.34, 4.18, 39.91], [0.28, 8.86, 39.87], [0.62, 6.49, 38.74], [0.15, 1.89, 38.69], [-1.94, 3.2, 38.21], [2.69, 3.75, 37.26], [-0.48, 6.78, 36.98], [1.26, 2.14, 36.94], [-1.91, 5.16, 36.66], [2.72, 5.72, 35.71], [0.64, 7.04, 35.23], [0.16, 2.43, 35.18], [-4.11, 4.68, 34.05], [0.45, 4.74, 34.01], [2.79, 4.41, 32.82], [-1.81, 4.9, 32.83], [1.44, 2.34, 32.4], [0.91, 7.01, 31.37], [2.48, 5.55, 31.09], [-2.06, 3.79, 31.08], [-0.49, 2.33, 30.78], [-1.0, 7.01, 29.73], [2.19, 4.43, 29.34], [-2.31, 4.9, 29.31], [4.58, 4.62, 28.15]], "relaxed_positions_A": [[-2.31, 6.92, 6.9], [-0.32, 2.31, 6.94], [0.32, 6.92, 6.93], [0.0, 0.0, 8.61], [0.0, 4.62, 8.62], [2.31, 4.6, 10.26], [-2.31, 4.63, 10.26], [-2.31, 6.92, 11.89], [-2.31, 2.31, 11.89], [0.0, 2.31, 13.52], [0.0, 6.92, 13.52], [-4.62, 4.62, 15.15], [0.0, 4.62, 15.15], [2.31, 4.62, 16.78], [-2.31, 4.62, 16.78], [-2.31, 6.92, 18.42], [-2.31, 2.31, 18.42], [0.0, 2.31, 20.05], [0.0, 6.92, 20.05], [-4.62, 4.62, 21.68], [0.0, 4.62, 21.68], [2.31, 4.62, 23.3], [-2.31, 4.62, 23.3], [-2.28, 6.93, 24.93], [-2.28, 2.31, 24.91], [0.02, 2.2, 26.52], [0.02, 6.97, 26.58], [-0.07, 4.54, 27.91], [0.77, 3.98, 50.69], [0.83, 6.36, 50.59], [0.52, 1.59, 50.43], [-1.64, 2.63, 49.66], [3.05, 3.46, 48.89], [-0.14, 6.46, 48.73], [1.61, 1.84, 48.66], [-1.57, 4.86, 48.38], [3.08, 5.37, 47.28], [0.99, 6.71, 46.97], [0.52, 2.11, 46.88], [-3.76, 4.35, 45.75], [0.8, 4.41, 45.71], [3.16, 4.07, 44.58], [-1.47, 4.54, 44.54], [1.83, 2.01, 44.06], [1.28, 6.6, 43.1], [2.89, 5.17, 42.82], [-1.75, 3.43, 42.79], [-0.13, 2.0, 42.51], [-0.69, 6.59, 41.55], [2.61, 4.06, 41.07], [-2.02, 4.53, 41.02], [0.35, 4.19, 39.89], [0.29, 8.87, 39.86], [0.63, 6.5, 38.73], [0.16, 1.9, 38.68], [-1.93, 3.21, 38.2], [2.7, 3.76, 37.24], [-0.47, 6.79, 36.97], [1.27, 2.15, 36.93], [-1.9, 5.17, 36.65], [2.73, 5.74, 35.7], [0.64, 7.05, 35.22], [0.17, 2.44, 35.17], [-4.11, 4.69, 34.04], [0.45, 4.75, 34.0], [2.8, 4.42, 32.85], [-1.8, 4.9, 32.84], [1.47, 2.35, 32.35], [0.91, 7.02, 31.39], [2.48, 5.54, 31.11], [-2.06, 3.8, 31.08], [-0.49, 2.32, 30.79], [-0.98, 7.01, 29.72], [2.17, 4.42, 29.37], [-2.31, 4.9, 29.32], [4.57, 4.62, 28.14]], "largest_force_eV_per_A": 0.053}, "notes_on_the_results": {"warnings": ["CdTe's bare levels, and so the dipole, are those of its partly filled plane, and may be far from a real surface's. So may the line-up, where the crystals hardly bond.", "Ag₂SiS₃'s bare levels, and so the dipole, are those of its partly filled plane, and may be far from a real surface's. So may the line-up, where the crystals hardly bond.", "Alone, the slab of CdTe has rearranged, moving an atom of Cd by 1.6 Å. Its bare levels are that slab's, and the work is measured against it."]}, "run_times": ["structure search with the learned potential PET-MAD and D3 (76 atoms): 214 s on 16 vCPUs (Intel Xeon).", "r²SCAN+rVV10 potentials and edges of a bulk crystal in our DFT code, 2 runs (2 to 24 atoms): 4 to 13 s each on 16 vCPUs (AMD EPYC).", "HSE06 band edges of a bulk crystal in our DFT code (2 atoms): 9 s on 16 vCPUs (AMD EPYC).", "HSE06 band edges of a bulk crystal in our DFT code (24 atoms): 30 s on 60 vCPUs (AMD EPYC).", "r²SCAN+rVV10 relaxation of a slab in our DFT code, 7 runs (28 to 76 atoms): 25 to 467 s each on 16 vCPUs (AMD EPYC, Intel Xeon).", "r²SCAN+rVV10 single point of a slab in our DFT code, 7 runs (28 to 76 atoms): 24 to 227 s each on 16 vCPUs (AMD EPYC, Intel Xeon)."]}